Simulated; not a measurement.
{"reaction": "MoOCl4 + C6H5OH → Mo(OC6H5)(OH)Cl4", "site": "C6H5OH stands for a phenolic hydroxyl. The surface is an oxidised carbon mask, or a resist.", "what": "Addition across Mo=O. It breaks H–O, and makes Mo–O and H–O.", "about": "In area-selective deposition, unwanted growth often starts at a few sites or flaws of the surface that should stay bare. This is one first reaction at such a site, of a precursor, a fragment of one, an inhibitor, a co-reactant or a by-product. The second reactant is a small molecule that stands for one site of a surface, and its other groups only cap the bonds that would go on into the solid. It's free in the gas, so it lacks the solid's stiffness, crowding and neighbouring sites, and a cap that bends round and binds can set a value or a trend. Each molecule is taken as a monomer, though some dimerise, as many of Al's do. The entropies and rates are those of two free molecules, so they don't give a chance of sticking to a surface. The reaction was listed by rule, so the same pair may react faster in another way, and its molecules may never have been made. A complex may be held by a cap, and needn't be the lowest. Formulas show which atoms were joined at the start, and no multiple bonds.", "method": {"program": "PySCF 2.15.1, in Gaussian basis sets with density fitting. Elements beyond Kr have scalar-relativistic core potentials, and lighter ones no relativity.", "search": "The learned potential OrbMol-v2 searched each molecule's shapes, conformers and spins. It sought the path from random guesses with the bonds half made, and by drawing the free molecules together, and followed each saddle down on both sides. Isomers of one complex are taken to interconvert freely.", "structures": "The lowest few forms of each molecule and the lowest path's saddles were relaxed in ωB97X-D3(BJ), in def2-TZVP with def2-SVP on C and H. So were that path's intermediates, and the reactants' complex and the deepest one where the potential binds them by over 34 kJ/mol, in one whole spin. That functional also gave the harmonic vibrations (by finite differences), the dipoles, the Mayer bond orders and the Hirshfeld charges, whose free atoms are spherical, spin-restricted Hartree–Fock ones.", "energies": "Single points on those structures in def2-TZVPD, with no counterpoise correction. ωB97M-V is the main method, and each molecule has the spin that is lowest in it. Open shells are unrestricted, and so is a singlet saddle, pair's complex or molecule with a partly filled d shell, where ωB97X-D3(BJ) finds that lower. Those states were tested for stability only in that functional, from which the others start. The d⁰ molecules of Cr, Ru and Os were tested too, unless a doubt says otherwise, but are taken as open shells only where all four functionals prefer that by 8 kJ/mol or more, since exact exchange favours it. Other singlet molecules are restricted and untested. r²SCAN has no exact exchange, and usually puts barriers too low. Spin–orbit coupling is left out, but for the levels of free O, OH and halogen atoms, which are from separate first-order PBE0 runs in our DFT code.", "thermal_terms": "Ideal gases at 1 bar, of rigid rotors with unscaled harmonic vibrations, each in one conformer. The entropy of modes under about 100 cm⁻¹ is damped by Grimme's formula. All the methods share these terms.", "rates": "Transition-state theory from the free reactants over each saddle, with Eckart's tunnelling. That is in series with their meeting, as hard spheres 5 Å across, and with the products' parting, by detailed balance with such a meeting (or for a single product, with its falling apart at kT/h). They're forward rates, in the limit of high pressure, with any complex in a steady state. An error of 10 kJ/mol changes one eightfold at 300 °C. The shared entropies' error can be tenfold too, and isn't in the spread."}, "known_errors": ["Against measurements on small molecules, ωB97M-V missed three of our five marks. Its reaction enthalpies are off by 7 kJ/mol on average (8%) in 27 cases with no transition metal, which passed, and by 20 (24%) in 14 with one, which missed. Its 16 rates of abstraction are off threefold on average, which passed. Its 12 other rates are off twentyfold, and their changes between like cases by 106%, which missed. The worst are its only two of transition metals: Ti(NMe2)4 with NH3 is ten million times too slow, for no known reason, and Fe(CO)4 with H2, which changes spin, 20,000 times too fast. Its 20 activation energies are off by 7 kJ/mol (42%), which missed. In that order CCSD(T), which lacks that Ti case, is off by 6%, 16%, elevenfold, eightfold and 21%. Four more cases have no calculated rate. Nearly all the rates are of silanes and germanes, and none is of Mo, W, Ru, Rh or Ir, nor of an exchange between centres, a silylation, an addition to an oxo or a transfer of O.", "In 47 random cases with a rate, most of them small, a separate search from other random starts gave one over ten times higher in 1 (2%), by 300,000 times, and over ten times lower in 2.", "DFT refines only the potential's lowest saddle for a stage, unless that fails. ", "No site's model was checked against a measurement on a surface. So a small difference between two sites may be chance."], "molecules": {"MoOCl4": {"spin": "singlet", "charges_e": ["Mo +0.82"], "dipole_D": 0.01, "symmetry_number": 4}, "C6H5OH": {"spin": "singlet", "reacting_bonds": ["H–O 0.96 Å, order 0.96"], "dipole_D": 1.35, "symmetry_number": 1}, "Mo(OC6H5)(OH)Cl4": {"search": "This form is from a further search, which made its ligands change places. It's 5 kJ/mol under the first search's in ωB97M-V, from which the path was sought.", "spin": "singlet", "reacting_bonds": ["Mo–O 1.81 Å, order 1.11", "H–O 0.97 Å, order 0.92"], "charges_e": ["Mo +0.82"], "dipole_D": 3.42, "symmetry_number": 1}}, "the_parted_bond_in_the_product": "H–O 4.14 Å, order 0.00", "reaction_enthalpy_at_298_K_kJ_mol": {"ωB97M-V": 34.0, "PW6B95-D3(BJ)": 13.1, "PBE0-D3(BJ)": 12.7, "r²SCAN-D4": -5.1, "range": "39.1 kJ/mol, 241% of their mean size", "signs": "differ"}, "of_which_zero_point_kJ_mol": 1.9, "reaction_entropy_at_298_K_J_mol_K": -166.5, "ωB97M-V_reaction_free_energy_at_1_bar_kJ_mol": {"100 °C": 97.2, "200 °C": 115.3, "300 °C": 133.3, "400 °C": 151.2}, "paths": [{"whole_spin": "singlet", "tries": 144, "path": "The lowest found. A lower one may exist.", "stages": [{"saddle_between": "the reactants' complex and the product, by descents on the potential, whose saddle is like this one", "imaginary_mode_cm-1": "1219i", "enthalpy_over_the_free_reactants_at_298_K_kJ_mol": {"ωB97M-V": 109.7, "PW6B95-D3(BJ)": 92.7, "PBE0-D3(BJ)": 88.7, "r²SCAN-D4": 70.4, "range": "39.3 kJ/mol, 43% of their mean size", "signs": "agree"}, "of_which_zero_point_kJ_mol": -6.5, "entropy_at_298_K_J_mol_K": -182.3, "parting": ["H–O 1.32 Å, order 0.30"], "forming": ["Mo–O 2.10 Å, order 0.63", "H–O 1.13 Å, order 0.59"], "charge_on_the_first_reactants_atoms_e": -0.03, "structure_Å": "Mo 0.00 0.00 0.00; Cl 1.64 0.66 1.37; Cl -0.49 -1.57 1.61; Cl 0.74 -1.76 -1.24; Cl 0.84 1.33 -1.64; O -1.31 1.09 0.42; O -1.80 -0.56 -0.92; H -2.07 0.49 -0.16; C -2.43 -1.73 -1.22; C -2.22 -2.34 -2.46; H -1.54 -1.87 -3.17; C -2.88 -3.53 -2.76; H -2.72 -4.01 -3.73; C -3.75 -4.11 -1.83; H -4.27 -5.04 -2.07; C -3.96 -3.49 -0.60; H -4.65 -3.93 0.13; C -3.31 -2.30 -0.28; H -3.46 -1.80 0.68"}]}], "rates": {"°C": [100, 200, 300, 400], "log10_rate_constant_cm3_per_molecule_and_s": {"ωB97M-V": [-30.9, -27.8, -25.7, -24.2], "PW6B95-D3(BJ)": [-28.6, -25.9, -24.2, -22.9], "PBE0-D3(BJ)": [-28.0, -25.5, -23.8, -22.6], "r²SCAN-D4": [-25.4, -23.5, -22.1, -21.2], "range": [5.5, 4.3, 3.6, 3.0]}, "ωB97M-V_log10_chance_per_collision": [-21.4, -18.3, -16.2, -14.8], "ωB97M-V_limited_at_300_°C_by": "a saddle", "ωB97M-V_tunnelling_factor_at_the_highest_saddle": [3.0, 1.9, 1.5, 1.4]}, "run_times": ["search over shapes, conformers and spins, with the learned potential OrbMol-v2, 3 runs (6 to 19 atoms): 31 to 222 s each on 4 vCPUs (AMD EPYC).", "ωB97X-D3(BJ) relaxations and vibrations, and single points in four functionals, in PySCF (6 atoms): 326 s on 8 vCPUs (AMD EPYC).", "ωB97X-D3(BJ) relaxations and vibrations, and single points in four functionals, in PySCF (13 atoms): 454 s on 4 vCPUs (Intel Xeon).", "ωB97X-D3(BJ) relaxations and vibrations, and single points in four functionals, in PySCF, 2 runs (19 atoms): 4,497 to 5,361 s each on 16 vCPUs (AMD EPYC).", "search for a reaction's path, with the learned potential OrbMol-v2, 2 runs (19 atoms): 548 to 685 s each on 16 vCPUs (AMD EPYC).", "ωB97X-D3(BJ) saddle search and vibrations, and single points in four functionals, in PySCF (19 atoms): 3,425 s on 16 vCPUs (AMD EPYC).", "search for forms with the ligands in other places, with the learned potential OrbMol-v2 (19 atoms): 55 s on 4 vCPUs (AMD EPYC)."]}